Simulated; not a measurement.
{"property": "cleavage with guests", "host": "Rh", "host_structure": "fcc", "plane": "(1 1 1)", "guest": "Te on Rh sites", "coverage": "4.0 per nm², which is 1 in 4 of the plane's own cells", "series": ["The cleavage of fcc Rh on (1 1 1), with guests on Rh sites, 1 in 4 cells", "The cleavage of fcc Rh on (1 1 1), with Te on Rh sites"], "definition": "The guests lie in an ordered sheet at the cut. The work of separation is the energy to part the crystal at a cut, per unit area, and so is the sum of the two new faces' energies. The rigid one moves the two sides apart with no atom relaxed, and the traction is its slope with the opening. The relaxed work's change for each guest is the guest's energy on the new face less that in the crystal, which is the segregation energy in Rice and Wang's theory of embrittlement. A negative one weakens the crystal. The number of guests is fixed, as in a fast fracture, and every cell is neutral. The relaxed work takes them from their lowest form in the crystal to their lowest on a face, and the rigid one parts the crystal as it has relaxed around them. The rigid values are those of one cut. The cut one layer further along, or one that leaves the guests on the other half, can be weaker. Other defects of the same atoms in the crystal, such as an interstitial guest beside a vacancy, weren't searched, and may be lower. The z axis is the plane's normal, so a slab's upper face is (1 1 1).", "method": "r²SCAN in VASP 6.6.1 (a patched build), on 28 sites that are 15.4 Å thick, in a cell of 5.37 × 5.37 Å at 60°, with about 12.5 Å of vacuum once they're apart. The learned potential PET-MAD ranked the plane's cuts, of which r²SCAN's lowest was taken, and searched the clean faces for a reconstruction in this cell. It then relaxed the guest from the faces' outermost Rh sites, and from each sort of Rh site in the crystal, in 23 relaxations. r²SCAN relaxed the lowest forms, and every value and structure here is DFT's. In the crystal the plane's lattice and the cell's lean were held, and its height relaxed on the coarser mesh, so the traction at no opening isn't quite zero. The guest was given no moment of its own in its relaxations. In the guest's relaxations, the host's own atoms were given moments only on a face whose clean form has some. Proposed forms in which a layer peels off, or a whole dense plane of a clean face slides onto other sites, were left out, since in a metastable crystal they begin another phase. The slab's middle, with 4 of its atoms, was held as in the crystal. The rest was relaxed on 25 k-points, and the energy is on 75 k-points, with Methfessel–Paxton smearing of 0.16 eV and, where its faces differ, a dipole correction. A relaxation had that only if the slab has a gap and its two vacuum levels differ by over 1 eV. The closed cell has the same points in the plane, and its cut was opened by lengthening its third vector, with fewer points along that as it opens, which can move the curve's tail by up to 3% of the work. All values are from plane waves to 600 eV and the PAW datasets Rh_sv_GW and Te. Stresses were corrected for the basis's Pulay stress. Moments, parallel on each face, were tried on any d elements among the atoms that lose bonds. A magnetic state is given if it's over 4 meV lower, so where moments are just setting in, a traction can be too high by a few per cent of the peak. PBEsol, RPBE and r²SCAN+rVV10 repeated the key energies, and the traction at r²SCAN's peak, as single points on its structures, strained to their own lattices, but for r²SCAN+rVV10, which is on r²SCAN's. The other functionals had the starting moments of r²SCAN's magnetic states, and tried no others. Bader's charges are from critic2. Neighbours are listed out to 3.28 Å, or to 1.22 times the nearest one's distance if that is more, and gaps are those on the k-mesh. There is no spin–orbit coupling, zero-point motion or temperature.", "known_errors": "On the cases calculated so far, the main method missed its check against published measurements, most of them taken from abstracts or at second hand: against solutes' measured enthalpies of segregation to elements' surfaces, the sign was right in 63 of 69. The size was off by 85% (0.33 eV) at the median of 30, and typically 1.7 times the measured one, and the order was right in 87% of the pairs whose measurements differ by over 30%. In a few tests, a finer k-mesh, a thicker slab or single points in a second code, our DFT code, moved a guest's change in the relaxed work by about 0.01 eV, or under 1% of its cell's work. A harder search of 9 random cases moved none by over 0.01 eV. Those forms are included, but a face, or a guest on a site, may have a lower one too. The changes in the rigid work and the traction depend far more on the guest's form, and on how it lies to the cut: with N in AlN, two equally low forms give the first as 0.0 and −1.0 eV. ", "change_in_the_relaxed_work_eV_per_guest": {"r2SCAN": -2.0, "PBEsol": -1.89, "RPBE": -1.76, "r2SCAN+rVV10": -2.02}, "agreement_on_that_change": "The methods agree on the sign. They span 0.26 eV, or 14% of their mean size.", "change_in_the_relaxed_work_percent": {"r2SCAN": -28.2, "PBEsol": -24.9, "RPBE": -29.9, "r2SCAN+rVV10": -24.3}, "change_in_the_rigid_work_eV_per_guest": {"r2SCAN": -1.84, "PBEsol": -1.83, "RPBE": -1.63, "r2SCAN+rVV10": -1.89}, "change_in_the_peak_traction_percent": {"r2SCAN": -25.8, "PBEsol": -24.2, "RPBE": -26.1, "r2SCAN+rVV10": -24.5}, "agreement_on_the_traction's_change": "The methods agree on the sign. They span 1.9 percentage points, or 8% of their mean size.", "relaxed_work_of_separation_J_per_m2": {"with_guests": {"r2SCAN": 3.26, "PBEsol": 3.68, "RPBE": 2.56, "r2SCAN+rVV10": 4.03}, "clean": {"r2SCAN": 4.54, "PBEsol": 4.91, "RPBE": 3.65, "r2SCAN+rVV10": 5.32}}, "peak_traction_GPa": {"with_guests": {"r2SCAN": 25.6, "PBEsol": 28.7, "RPBE": 22.0, "r2SCAN+rVV10": 28.0}, "clean": {"r2SCAN": 34.5, "PBEsol": 37.8, "RPBE": 29.8, "r2SCAN+rVV10": 37.1}}, "cut": {"bonds_broken_in_the_cell": "12 Rh–Rh of 2.69 Å", "outermost_atoms": "4 Rh on both faces", "gap_between_its_atomic_planes_ang": 2.19}, "perfect_crystal_r2SCAN": {"space_group": "Fm-3m (225)", "conventional_cell_to_which_the_indices_refer": {"a_ang": 3.8}, "atoms": [{"element": "Rh", "neighbours_ang": "12 Rh at 2.687", "bader_charge_e": 0.0}]}, "guest_in_the_crystal_r2SCAN": {"distance_from_the_cut's_middle_ang": 1.14, "neighbours_ang": "6 Rh at 2.687, 6 Rh at 2.761", "bader_charge_e": 0.55, "expansion_along_the_normal_ang": 0.16, "starts_on_the_coarser_mesh": [{"start": "one of the search's", "ended": "as the one given"}], "structure": {"cell_ang": [[5.374, 0.0, 0.0], [2.687, 4.654, 0.0], [-2.687, -1.551, 15.515]], "atoms_ang": ["Rh 1.344 0.776 1.134", "Rh 2.686 1.551 3.349", "Rh 4.031 2.327 5.551", "Rh 5.374 3.103 7.749", "Rh 6.718 3.879 9.911", "Rh 8.049 4.647 12.134", "Rh 2.674 3.110 1.165", "Rh 4.031 3.880 3.349", "Rh 5.374 4.654 5.550", "Rh 6.718 5.430 7.749", "Rh 8.061 6.206 9.950", "Rh 9.405 6.996 12.134", "Rh 10.749 7.757 14.407", "Rh 4.031 0.761 1.165", "Rh 5.375 1.551 3.349", "Rh 6.718 2.327 5.550", "Rh 8.062 3.103 7.749", "Rh 9.405 3.878 9.950", "Rh 10.762 4.647 12.134", "Rh 12.092 5.430 14.407", "Rh 5.387 3.110 1.165", "Rh 6.718 3.879 3.388", "Rh 8.062 4.654 5.550", "Rh 9.405 5.430 7.748", "Rh 10.749 6.206 9.950", "Rh 12.092 6.981 12.164", "Rh 13.436 7.757 14.407", "Te 9.405 5.430 14.407"]}}, "guest_on_a_face_r2SCAN": {"face": "upper", "height_over_the_host's_outermost_atom_ang": 0.85, "neighbours_ang": "3 Rh at 2.587, 3 Rh at 3.052", "bader_charge_e": 0.22, "work_function_eV": {"upper_face": 4.73, "lower_face": 5.14}, "starts_on_the_coarser_mesh": [{"start": "one of the search's", "ended": "as the one given"}, {"start": "one of the search's", "energy_eV": 0.06, "face": "upper", "height_over_the_host's_outermost_atom_ang": 0.37, "neighbours_ang": "6 Rh at 2.713, 3 Rh at 2.977"}], "structure": {"cell_ang": [[5.374, 0.0, 0.0], [2.687, 4.654, 0.0], [0.0, 0.0, 25.7]], "atoms_ang": ["Rh 1.344 0.775 6.288", "Rh 2.687 1.550 8.435", "Rh 4.031 2.326 10.620", "Rh 5.375 3.102 12.832", "Rh 6.718 3.878 15.016", "Rh 8.074 4.649 17.200", "Rh 2.685 3.102 6.294", "Rh 4.030 3.878 8.435", "Rh 5.373 4.654 10.619", "Rh 6.718 5.429 12.832", "Rh 8.062 6.214 15.034", "Rh 9.395 6.972 17.200", "Rh 10.634 7.542 19.394", "Rh 4.032 0.773 6.294", "Rh 5.375 1.551 8.435", "Rh 6.718 2.324 10.619", "Rh 8.062 3.102 12.832", "Rh 9.397 3.874 15.034", "Rh 10.746 4.666 17.200", "Rh 12.336 5.437 19.394", "Rh 5.376 3.104 6.294", "Rh 6.718 3.878 8.444", "Rh 8.063 4.655 10.619", "Rh 9.405 5.429 12.832", "Rh 10.756 6.200 15.034", "Rh 12.092 6.981 17.242", "Rh 13.307 7.963 19.394", "Te 9.405 5.429 20.245"]}}, "clean_slab_r2SCAN": {"work_function_eV": 5.12, "largest_move_from_the_crystal's_sites_ang": 0.05}, "rigid_opening_with_guests_r2SCAN": {"columns": ["opening_ang", "energy_J_per_m2", "traction_GPa"], "rows": ["0 | 0.0 | 0.09", "0.25 | 0.331 | 22.0", "0.45 | 0.82 | 25.6", "0.65 | 1.322 | 24.1", "0.9 | 1.871 | 19.7", "1.4 | 2.629 | 11.1", "2.2 | 3.164 | 3.6", "apart | 3.415 | –"]}, "rigid_opening_clean_r2SCAN": {"columns": ["opening_ang", "energy_J_per_m2", "traction_GPa"], "rows": ["0 | 0.0 | 0.17", "0.25 | 0.437 | 29.2", "0.45 | 1.093 | 34.5", "0.65 | 1.77 | 32.6", "0.9 | 2.513 | 26.8", "1.4 | 3.545 | 15.1", "2.2 | 4.276 | 4.88", "apart | 4.594 | –"]}, "run_times": ["r²SCAN relaxation of the crystal, in VASP (1 atoms): 168 s on 16 vCPUs (AMD EPYC).", "a search of cuts and their faces on the learned potential PET-MAD (7 atoms): 60 s on 16 vCPUs (Intel Xeon).", "r²SCAN relaxation of a slab, in VASP (7 atoms): 399 s on 16 vCPUs (AMD EPYC).", "r²SCAN trial of moments, in VASP (7 atoms): 632 s on 16 vCPUs (AMD EPYC).", "r²SCAN relaxation of a slab, from a shake, in VASP (7 atoms): 745 s on 16 vCPUs (AMD EPYC).", "a search of faces in a wider cell on the learned potential PET-MAD (28 atoms): 215 s on 16 vCPUs (AMD EPYC).", "r²SCAN relaxation of a slab, in VASP, 3 runs (28 atoms): 482 to 1,849 s each on 32 vCPUs (AMD EPYC).", "r²SCAN trial of moments, in VASP (28 atoms): 1,344 s on 32 vCPUs (AMD EPYC).", "r²SCAN relaxation of a slab, from a shake, in VASP (28 atoms): 6,677 s on 32 vCPUs (AMD EPYC).", "a search of a guest's sites on the learned potential PET-MAD (28 atoms): 112 s on 16 vCPUs (AMD EPYC).", "r²SCAN single point of the closed cell, in VASP, 3 runs (28 atoms): 384 to 763 s each on 32 vCPUs (AMD EPYC, Intel Xeon).", "r²SCAN single point of a slab, in VASP, 4 runs (28 atoms): 1,616 to 2,966 s each on 32 vCPUs (AMD EPYC, Intel Xeon).", "r²SCAN single point of a partly opened cut, in VASP, 12 runs (28 atoms): 842 to 1,861 s each on 32 vCPUs (AMD EPYC, Intel Xeon).", "PBEsol relaxation of the crystal, in VASP (1 atoms): 27 s on 16 vCPUs (AMD EPYC).", "PBEsol single point of the closed cell, in VASP, 2 runs (28 atoms): 501 to 515 s each on 32 vCPUs (AMD EPYC).", "PBEsol single point of a slab, in VASP, 4 runs (28 atoms): 475 to 1,611 s each on 32 vCPUs (AMD EPYC, Intel Xeon).", "PBEsol single point of a partly opened cut, in VASP, 2 runs (28 atoms): 564 to 786 s each on 32 vCPUs (AMD EPYC).", "RPBE relaxation of the crystal, in VASP (1 atoms): 35 s on 16 vCPUs (AMD EPYC).", "RPBE single point of the closed cell, in VASP, 2 runs (28 atoms): 401 to 450 s each on 32 vCPUs (AMD EPYC, Intel Xeon).", "RPBE single point of a slab, in VASP, 4 runs (28 atoms): 646 to 3,737 s each on 32 vCPUs (AMD EPYC, Intel Xeon).", "RPBE single point of a partly opened cut, in VASP, 2 runs (28 atoms): 758 to 810 s each on 32 vCPUs (AMD EPYC).", "r²SCAN+rVV10 single point of the closed cell, in VASP, 2 runs (28 atoms): 573 to 736 s each on 32 vCPUs (AMD EPYC, Intel Xeon).", "r²SCAN+rVV10 single point of a slab, in VASP, 4 runs (28 atoms): 882 to 2,025 s each on 32 vCPUs (AMD EPYC, Intel Xeon).", "r²SCAN+rVV10 single point of a partly opened cut, in VASP, 2 runs (28 atoms): 1,178 to 1,338 s each on 32 vCPUs (AMD EPYC, Intel Xeon).", "r²SCAN relaxation of the crystal with its guest, in VASP (28 atoms): 1,132 s on 32 vCPUs (AMD EPYC)."]}